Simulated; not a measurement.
{"material": "Pnma PrScO₃(001) on Fm-3m PbS(110)", "family": "junctions of semiconductors and insulators", "design": {"substrate": "PbS", "film": "PrScO3", "fit": 1}, "method": "One abrupt interface between two stoichiometric slabs in vacuum, at 0 K, with the film strained to the substrate. Indices are on the axes of each space group's standard setting. Each crystal was relaxed beforehand in r²SCAN+rVV10 in VASP. The learned potential PET-MAD ranked its faces and endings, and with D3 chose the arrangement, and but for magnetic metals and some other magnets set the film's thinning and inner displacements and each slab's far face, which DFT holds as they are. r²SCAN+rVV10 in our DFT code (PAW, 480 eV, dipole correction) relaxed up to 6 Å on each side of the interface, and the same atoms of each slab alone, for up to three pairs of endings. The values are those of the pair with the highest work of separation less the cost of its two cuts, which is the potential's less what the bare slabs gain in DFT. Band edges are those of the unstrained bulk crystals in HSE06, plus any spin–orbit shift, lined up by the atoms' potentials in each slab's middle, and followed to the interface along any field there. The spin–orbit shifts of PbS are HSE06's own, on that build. They're how far the whole zone's edges move, against the mean potential, when the coupling is turned on. The spin–orbit shifts of PrScO₃ are from r²SCAN in VASP.", "check_against_measurements": {"summary": "The valence offsets were compared with published measurements on 103 pairs, whatever face was measured, and the conduction offsets on 40, many of them derived from measured gaps. They were 0.91 and 0.93 eV off (root mean square). Half of the valence offsets were within 0.38 eV, but 19 missed by over 1 eV, and the worst by 3.9 eV. Sorted afterwards, those with a face that is said to be made neutral by a partly filled plane, or with a warning of a field, did no better than predicting no change, and those with a gap of over 6 eV were about 1.2 eV off. The work and the dipole are unchecked. About a fifth of the library was added after this comparison: most of its magnets, ordered alloys and semimetals, every crystal of over 24 atoms, and those with Pr, Nd or a noble gas.", "properties": {"valence offset": {"bar": "missed, with a mean error in a change of 0.92 eV, against a bar of 0.35 and 1.76 for predicting no change", "least_change_taken_as_resolved": "0.95 eV"}, "conduction offset": {"bar": "missed, with a mean error in a change of 0.70 eV, against a bar of 0.35 and 1.42 for predicting no change", "least_change_taken_as_resolved": "0.95 eV"}}}, "known_limit": "Our DFT code often warns that a k-mesh, which is shifted off Γ, lacks the crystal's symmetry. For 107 bulk crystals with that warning, the HSE06 gaps were within 0.1 eV of VASP's. Its effect on the slabs is untested.", "warnings": ["The 4f electrons of Pr are held in the core, as for a trivalent atom, by pslibrary's PAW files with an added f projector that was set by agreement with VASP.", "In real PrScO₃, 4f levels can lie inside this gap, which may then be narrower by over 1 eV, with a higher valence edge, and neither code has them.", "Nothing tests how far the two crystals would react in time, or whether this interface could be grown. Other faces, endings or oxygen contents can give very different values."], "caution": "Some of these results are doubtful; see the notes after them.", "substrate": {"formula": "PbS", "space_group": "Fm-3m", "lattice_lengths_A": [5.944, 5.944, 5.944], "face": "(110)", "cells_in_the_ending": 1, "outer_planes_before_relaxing": "PbS, PbS at 2.1 Å", "on_the_relaxed_bare_face": "each element's outermost atom lies at a depth of 0.0 Å for Pb and 0.1 Å for S", "hse06_gap_eV": 0.3, "r2scan_rvv10_gap_without_spin_orbit_coupling_eV": 0.59, "spin_orbit_coupling_included": true, "bare_ionisation_energy_eV": 4.58, "bare_electron_affinity_eV": 4.27}, "film": {"formula": "PrScO3", "space_group": "Pnma", "lattice_lengths_A": [5.805, 8.038, 5.608], "face": "(001)", "cells_in_the_ending": 1, "outer_planes_before_relaxing": "O₂, O at 0.5 Å, Pr₂Sc₂ at 1.1 Å, O at 1.7 Å", "on_the_relaxed_bare_face": "each element's outermost atom lies at a depth of 0.0 Å for O, 0.7 Å for Pr and 0.9 Å for Sc", "note": "The lattice lengths are the unstrained crystal's, and the bare levels the strained film's.", "hse06_gap_eV": 6.07, "r2scan_rvv10_gap_without_spin_orbit_coupling_eV": 4.87, "spin_orbit_coupling_included": true, "bare_ionisation_energy_eV": 6.47, "bare_electron_affinity_eV": 0.41}, "fit": "1 cell of PrScO₃(001) on 2 of PbS(110), with [100] along [001], in 50.0 Å² and 114 atoms; the film is strained by +4.6% and +2.4% in the plane and −2.6% along its normal", "values": {"valence_offset_eV": -2.14, "conduction_offset_eV": 3.62, "work_of_separation_J_per_m2": 1.12, "shortest_distance_across_A": 2.29, "interface_dipole_eV": -0.24, "alignment": "straddling (type I), with the lower conduction edge in PbS and the higher valence edge in PbS"}, "standard_errors": {}, "definitions": {"valence_offset_eV": "The film's valence edge less the substrate's.", "conduction_offset_eV": "The film's conduction edge less the substrate's.", "work_of_separation_J_per_m2": "The energy to part the interface into two relaxed slabs, with the film still strained.", "shortest_distance_across_A": "The shortest distance between an atom of the substrate and one of the film.", "interface_dipole_eV": "How far joining raises the film's levels against the substrate's, from where a common vacuum level puts them."}, "search": ["the learned potential PET-MAD, with D3's dispersion, relaxed 32 placings, and has a work of separation of 1.13 J/m² for this one", "PbS ends, before relaxing and in one cell of its face, in PbS, PbS at 2.1 Å", "PrScO₃ ends, before relaxing and in one cell of its face, in O₂, O at 0.5 Å, Pr₂Sc₂ at 1.1 Å, O at 1.7 Å", "the potential has no spin, and was given La in place of Pr"], "other_endings": [], "bonding": "shortest distance across 2.29 Å (O–Pb, the film's atom first); contacts within 1.17 times their covalent radii and 0.7 Å of both atoms' shortest: O–Pb 4.0 per nm² at 2.29–2.32 Å, Sc–S 4.0 per nm² at 2.88–3.04 Å, Pr–S 4.0 per nm² at 3.15–3.20 Å", "structure": {"cell_A": [[0.0, 5.944, 0.0], [-8.407, 0.0, 0.0], [0.0, 0.0, 56.0]], "symbols": "Pb S Pb S Pb S Pb S Pb S Pb S Pb S Pb S Pb S Pb S Pb S Pb S Pb S Pb S Pb S Pb S Pb S Pb S Pb S Pb S Pb S Pb S O O O Pr Sc Sc Pr O O O O O O Pr Sc Sc Pr O O O O O O Pr Sc Sc Pr O O O O O O Pr Sc Sc Pr O O O O O O Pr Sc Sc Pr O O O O O O Pr Sc Sc Pr O O O O O O Pr Sc Sc Pr O O O", "substrate_atoms": 44, "positions_from_the_learned_potential_A": [[-4.2, 0.22, 7.49], [-4.21, 2.88, 7.57], [-2.1, 3.02, 9.41], [-2.1, 0.03, 9.34], [-4.2, 0.08, 11.71], [-4.2, 2.87, 11.74], [-2.1, 2.97, 13.74], [-2.1, 0.0, 13.74], [-4.2, 0.0, 15.84], [-4.2, 2.97, 15.84], [-2.1, 2.97, 17.94], [-2.1, 0.0, 17.94], [-4.2, 0.0, 20.04], [-4.2, 2.97, 20.04], [-2.1, 2.97, 22.14], [-2.1, 0.0, 22.14], [-4.23, 0.0, 24.23], [-4.35, 2.99, 24.39], [-2.14, 2.89, 26.46], [-2.05, 5.93, 26.26], [-4.37, 0.14, 28.37], [-4.76, 2.78, 28.83], [-8.41, 0.22, 7.49], [-0.0, 2.88, 7.57], [-6.31, 3.02, 9.41], [-6.3, 0.03, 9.34], [-0.0, 0.08, 11.71], [-8.4, 2.87, 11.74], [-6.3, 2.97, 13.74], [-6.3, 0.0, 13.74], [0.0, 0.0, 15.84], [0.0, 2.97, 15.84], [-6.3, 2.97, 17.94], [-6.3, 0.0, 17.94], [0.0, 0.0, 20.04], [0.0, 2.97, 20.04], [-6.3, 2.97, 22.14], [-6.3, 0.0, 22.14], [-0.07, 5.94, 24.22], [-0.16, 2.94, 24.37], [-6.33, 2.97, 26.47], [-6.18, 0.1, 26.29], [-0.07, 5.9, 28.29], [-0.51, 2.56, 28.84], [-1.21, 3.32, 48.51], [-5.05, 3.32, 48.5], [-7.33, 1.63, 47.85], [-3.13, 4.42, 47.76], [-5.24, 1.53, 47.59], [-1.02, 1.53, 47.6], [-7.33, 4.02, 47.76], [-3.13, 1.05, 47.4], [-0.57, 5.51, 46.63], [-5.68, 5.51, 46.63], [-0.74, 2.44, 45.88], [-5.51, 2.44, 45.86], [-3.13, 4.07, 45.5], [-7.33, 0.98, 45.1], [-5.23, 4.32, 44.93], [-1.02, 4.32, 44.95], [-3.13, 1.65, 44.83], [-7.33, 4.5, 44.43], [-1.52, 0.09, 43.82], [-4.74, 0.11, 43.83], [-1.49, 3.08, 43.29], [-4.74, 3.12, 43.27], [-7.34, 1.55, 42.75], [-3.11, 4.63, 42.31], [-5.24, 1.34, 42.19], [-1.03, 1.34, 42.19], [-7.37, 3.99, 42.07], [-3.15, 1.11, 41.63], [-0.59, 5.54, 41.09], [-5.74, 5.51, 41.11], [-0.59, 2.57, 40.56], [-5.74, 2.53, 40.54], [-3.15, 4.09, 40.02], [-7.36, 1.02, 39.57], [-5.24, 4.31, 39.46], [-1.04, 4.31, 39.46], [-3.11, 1.66, 39.34], [-7.33, 4.52, 38.9], [-1.48, 0.1, 38.36], [-4.74, 0.14, 38.38], [-1.49, 3.08, 37.83], [-4.74, 3.12, 37.81], [-7.34, 1.55, 37.29], [-3.11, 4.63, 36.85], [-5.24, 1.34, 36.73], [-1.03, 1.34, 36.73], [-7.37, 3.99, 36.61], [-3.15, 1.11, 36.17], [-0.59, 5.54, 35.63], [-5.74, 5.51, 35.65], [-0.58, 2.6, 35.1], [-5.71, 2.58, 35.09], [-3.15, 4.13, 34.48], [-7.36, 1.03, 34.07], [-5.25, 4.33, 33.99], [-1.05, 4.34, 33.98], [-3.15, 1.65, 33.85], [-7.36, 4.52, 33.43], [-1.29, 0.28, 33.05], [-5.03, 0.28, 33.04], [-1.53, 3.15, 32.27], [-4.82, 3.21, 32.23], [-7.35, 1.68, 31.71], [-3.09, 4.47, 31.11], [-5.25, 1.28, 31.32], [-1.08, 1.26, 31.3], [-7.29, 4.06, 31.15], [-3.16, 0.93, 31.12], [-0.81, 5.39, 30.4], [-5.66, 5.57, 30.22]], "relaxed_positions_A": [[-4.2, 0.22, 7.49], [-4.21, 2.88, 7.57], [-2.1, 3.02, 9.41], [-2.1, 0.03, 9.34], [-4.2, 0.08, 11.71], [-4.2, 2.87, 11.74], [-2.1, 2.97, 13.74], [-2.1, 0.0, 13.74], [-4.2, 0.0, 15.84], [-4.2, 2.97, 15.84], [-2.1, 2.97, 17.94], [-2.1, 0.0, 17.94], [-4.2, 0.0, 20.04], [-4.2, 2.97, 20.04], [-2.1, 2.97, 22.14], [-2.1, 0.0, 22.14], [-4.22, 0.01, 24.23], [-4.32, 3.0, 24.35], [-2.16, 2.9, 26.48], [-2.06, 5.92, 26.25], [-4.35, 0.13, 28.36], [-4.63, 2.82, 28.76], [-8.41, 0.22, 7.49], [-0.0, 2.88, 7.57], [-6.31, 3.02, 9.41], [-6.3, 0.03, 9.34], [-0.0, 0.08, 11.71], [-8.4, 2.87, 11.74], [-6.3, 2.97, 13.74], [-6.3, 0.0, 13.74], [0.0, 0.0, 15.84], [0.0, 2.97, 15.84], [-6.3, 2.97, 17.94], [-6.3, 0.0, 17.94], [0.0, 0.0, 20.04], [0.0, 2.97, 20.04], [-6.3, 2.97, 22.14], [-6.3, 0.0, 22.14], [-0.06, 5.95, 24.22], [-0.13, 2.94, 24.33], [-6.34, 2.99, 26.48], [-6.16, 0.14, 26.28], [-0.04, 5.84, 28.26], [-0.41, 2.53, 28.78], [-1.23, 3.31, 48.41], [-5.07, 3.31, 48.41], [-7.35, 1.62, 47.76], [-3.15, 4.41, 47.67], [-5.27, 1.52, 47.5], [-1.04, 1.52, 47.51], [-7.36, 4.01, 47.67], [-3.15, 1.04, 47.31], [-0.6, 5.5, 46.54], [-5.71, 5.51, 46.54], [-0.77, 2.43, 45.79], [-5.54, 2.43, 45.77], [-3.15, 4.06, 45.4], [-7.36, 0.98, 45.0], [-5.26, 4.32, 44.84], [-1.05, 4.31, 44.86], [-3.16, 1.64, 44.73], [-7.36, 4.49, 44.34], [-1.55, 0.08, 43.73], [-4.76, 0.1, 43.74], [-1.51, 3.07, 43.2], [-4.77, 3.11, 43.18], [-7.36, 1.55, 42.65], [-3.14, 4.62, 42.21], [-5.26, 1.33, 42.1], [-1.06, 1.33, 42.1], [-7.39, 3.98, 41.98], [-3.17, 1.11, 41.54], [-0.61, 5.53, 41.0], [-5.77, 5.5, 41.02], [-0.61, 2.56, 40.46], [-5.76, 2.52, 40.44], [-3.17, 4.08, 39.93], [-7.39, 1.01, 39.48], [-5.27, 4.3, 39.37], [-1.06, 4.3, 39.37], [-3.14, 1.65, 39.25], [-7.36, 4.51, 38.81], [-1.51, 0.1, 38.27], [-4.76, 0.13, 38.29], [-1.51, 3.07, 37.74], [-4.77, 3.11, 37.72], [-7.36, 1.55, 37.19], [-3.14, 4.62, 36.75], [-5.26, 1.33, 36.64], [-1.06, 1.33, 36.64], [-7.39, 3.98, 36.52], [-3.17, 1.11, 36.08], [-0.61, 5.53, 35.54], [-5.77, 5.5, 35.56], [-0.59, 2.59, 35.01], [-5.76, 2.58, 35.0], [-3.18, 4.1, 34.41], [-7.38, 0.99, 34.03], [-5.27, 4.32, 33.92], [-1.07, 4.33, 33.9], [-3.17, 1.69, 33.77], [-7.39, 4.53, 33.34], [-1.34, 0.28, 33.0], [-5.02, 0.28, 33.0], [-1.57, 3.13, 32.2], [-4.85, 3.2, 32.16], [-7.37, 1.68, 31.69], [-3.13, 4.48, 31.06], [-5.28, 1.27, 31.3], [-1.1, 1.24, 31.26], [-7.31, 4.03, 31.1], [-3.18, 0.91, 31.04], [-0.81, 5.37, 30.35], [-5.71, 5.57, 30.16]], "largest_force_eV_per_A": 0.032}, "notes_on_the_results": {"warnings": ["Spin–orbit coupling may close or invert PbS's gap, so its edges may be out by a few tenths of an eV.", "In the slab of PrScO₃, the elements' potentials have shifted from the bulk's by amounts that differ by 0.31 eV, and their mean places its edges.", "The comparison with measurements had no search of the whole zone, and took every spin–orbit shift from r²SCAN, so it doesn't test how the edges of PbS are found here."]}, "run_times": ["structure search with the learned potential PET-MAD and D3 (114 atoms): 278 s on 16 vCPUs (AMD EPYC).", "r²SCAN+rVV10 potentials and edges of a bulk crystal in our DFT code, 2 runs (2 to 20 atoms): 5 to 6 s each on 16 vCPUs (AMD EPYC).", "HSE06 band edges of a bulk crystal in our DFT code (2 atoms): 8 s on 16 vCPUs (AMD EPYC).", "HSE06 band edges of a bulk crystal in our DFT code (20 atoms): 122 s on 60 vCPUs (AMD EPYC).", "r²SCAN+rVV10 relaxation of a slab in our DFT code, 3 runs (44 to 114 atoms): 31 to 809 s each on 16 vCPUs (AMD EPYC, Intel Xeon).", "r²SCAN+rVV10 single point of a slab in our DFT code, 3 runs (44 to 114 atoms): 34 to 330 s each on 16 vCPUs (AMD EPYC).", "HSE06 band edges of PbS, at listed points and over the zone, in our DFT code (2 atoms): 9 s on 16 vCPUs (AMD EPYC).", "HSE06 band edges of PbS over the zone, without and with spin–orbit coupling, each started from r²SCAN, in our DFT code (2 atoms): 54 s on 16 vCPUs (Intel Xeon).", "HSE06 band edges of PrScO₃, at listed points and over the zone, in our DFT code (20 atoms): 17 s on 16 vCPUs (AMD EPYC)."]}